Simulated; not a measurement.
{"series": "Adsorption of compounds of Al on Si(100)-(2×1), with one OH and one H on each dimer, and every OH on the same side of the row", "what_changes": "the ligands", "about": "These values are gathered from the members' own records, and the series may have further members that aren't given here. A pair of members is compared in the methods that have both. The methods disagree on it if two put it in opposite orders, each by more than any stated margin, and it's otherwise too close to tell if one is within that margin. Signs are counted likewise. A percentage is null where the mean size is within the margin. Agreement between methods doesn't show that they're right.", "quantities": [{"quantity": "adsorption energy, in eV", "methods_and_checks": ["Plane-wave PAW DFT, with one adsorbate in a periodic slab's cell. A learned potential proposed the poses, r²SCAN+rVV10 relaxed the best, and the other functionals took its lowest structure, which they relaxed again on metals and left as it was elsewhere, so another form may be lower in them. Each value is for the lowest structure found in which the adsorbate stays whole, counted from the clean slab and the free adsorbate, and is negative for binding. A member that reacted in every start, or in effect in its lowest structure, is missing. Reactions weren't searched for and no barrier was calculated, so a member with no remark on a lower product may be only metastable too. Members can also differ in their cell, as each one's coverage shows, and unlike surfaces in their slab's thickness and in how fully they're ended."], "members": [{"member": "AlCl3", "note": "0.8 per nm²; Al bonded to the surface's O at 1.84 Å, hydrogen-bonded; counted from a metastable form of the clean slab; counted from the monomer, though its vapour can be largely dimers; its class is unchecked against measurements", "r²SCAN+rVV10": -2.0, "rev-vdW-DF2": -1.84, "RPBE-D3": -1.67, "HSE06-D3": -2.07, "ωB97M-V": -2.06}, {"member": "AlMeCl2", "note": "0.8 per nm²; Al bonded to the surface's O at 1.86 Å, hydrogen-bonded; counted from a metastable form of the clean slab; counted from the monomer, though its vapour can be largely dimers; its class is unchecked against measurements", "r²SCAN+rVV10": -1.82, "rev-vdW-DF2": -1.68, "RPBE-D3": -1.49, "HSE06-D3": -1.88, "ωB97M-V": -1.89}, {"member": "AlHMe2", "note": "0.8 per nm²; Al bonded to the surface's O at 1.93 Å; counted from a metastable form of the clean slab; counted from the monomer, though its vapour can be largely dimers; its class is unchecked against measurements", "r²SCAN+rVV10": -1.45, "rev-vdW-DF2": -1.32, "RPBE-D3": -1.17, "HSE06-D3": -1.47, "ωB97M-V": -1.44}, {"member": "AlMe2Cl", "note": "0.8 per nm²; Al bonded to the surface's O at 1.91 Å, hydrogen-bonded; counted from a metastable form of the clean slab; counted from the monomer, though its vapour can be largely dimers; its class is unchecked against measurements", "r²SCAN+rVV10": -1.62, "rev-vdW-DF2": -1.49, "RPBE-D3": -1.32, "HSE06-D3": -1.65, "ωB97M-V": -1.66}, {"member": "AlMe3", "note": "0.8 per nm²; Al bonded to the surface's O at 1.95 Å; counted from a metastable form of the clean slab; counted from the monomer, though its vapour can be largely dimers; the search also met a lower product of a reaction, at -1.91 eV in r²SCAN+rVV10; its class is unchecked against measurements", "r²SCAN+rVV10": -1.3, "rev-vdW-DF2": -1.15, "RPBE-D3": -1.03, "HSE06-D3": -1.31, "ωB97M-V": -1.34}, {"member": "AlMe2(OiPr)", "note": "0.8 per nm²; Al bonded to the surface's O at 1.94 Å, hydrogen-bonded; counted from a metastable form of the clean slab; counted from the monomer, though its vapour can be largely dimers; its class is unchecked against measurements", "r²SCAN+rVV10": -1.72, "rev-vdW-DF2": -1.56, "RPBE-D3": -1.4, "HSE06-D3": -1.74, "ωB97M-V": -1.76}, {"member": "AlEt3", "note": "0.8 per nm²; Al bonded to the surface's O at 1.95 Å; counted from a metastable form of the clean slab; counted from the monomer, though its vapour can be largely dimers; its class is unchecked against measurements", "r²SCAN+rVV10": -1.42, "rev-vdW-DF2": -1.28, "RPBE-D3": -1.16, "HSE06-D3": -1.46, "ωB97M-V": -1.5}, {"member": "Al(NMe2)3", "note": "0.8 per nm²; Al bonded to the surface's O at 1.93 Å, hydrogen-bonded; counted from a metastable form of the clean slab; counted from the monomer, though its vapour can be largely dimers; the search also met a lower product of a reaction, at -3.05 eV in r²SCAN+rVV10; its class is unchecked against measurements", "r²SCAN+rVV10": -1.54, "rev-vdW-DF2": -1.42, "RPBE-D3": -1.3, "HSE06-D3": -1.56, "ωB97M-V": -1.52}], "agreement": {"margin": 0.05, "all methods": {"on_each_member's_sign": {"agree": 8, "disagree": 0}, "on_each_pair's_order": {"agree": 25, "disagree": 0, "too_close_to_tell": 3}}, "rev-vdW-DF2 against r²SCAN+rVV10": {"on_each_member's_sign": {"agree": 8, "disagree": 0}, "on_each_pair's_order": {"agree": 27, "disagree": 0, "too_close_to_tell": 1}, "mean_difference": 0.141, "mean_absolute_difference_as_percent_of_the_mean_size": 8.8, "mean_absolute_difference_in_changes_between_members_as_percent_of_their_mean_size": 6.3}, "RPBE-D3 against r²SCAN+rVV10": {"on_each_member's_sign": {"agree": 8, "disagree": 0}, "on_each_pair's_order": {"agree": 26, "disagree": 0, "too_close_to_tell": 2}, "mean_difference": 0.291, "mean_absolute_difference_as_percent_of_the_mean_size": 18.1, "mean_absolute_difference_in_changes_between_members_as_percent_of_their_mean_size": 14.8}, "HSE06-D3 against r²SCAN+rVV10": {"on_each_member's_sign": {"agree": 8, "disagree": 0}, "on_each_pair's_order": {"agree": 27, "disagree": 0, "too_close_to_tell": 1}, "mean_difference": -0.0337, "mean_absolute_difference_as_percent_of_the_mean_size": 2.1, "mean_absolute_difference_in_changes_between_members_as_percent_of_their_mean_size": 8.9}, "ωB97M-V against r²SCAN+rVV10": {"on_each_member's_sign": {"agree": 8, "disagree": 0}, "on_each_pair's_order": {"agree": 26, "disagree": 0, "too_close_to_tell": 2}, "mean_difference": -0.0375, "mean_absolute_difference_as_percent_of_the_mean_size": 2.8, "mean_absolute_difference_in_changes_between_members_as_percent_of_their_mean_size": 14.9}}}]}